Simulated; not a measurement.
{"formula": "Ce8MnS17", "space_group": "C2/m", "property": "plasma frequency and Fermi velocity", "method": {"name": "r²SCAN", "program": "The DFT code and BoltzTraP2 26.3.1", "known_error": "In our tests on 28 metals, its plasma frequencies missed the measured ones by 13% in the median and were mostly too high, most of all in the magnets Fe and FeSn, at 1.7 and 2.6 times the measured."}, "notes": ["BoltzTraP2 interpolated the bands from 299 irreducible k-points. The sums over the Fermi surface are at 300 K, without spin–orbit coupling. The plasma frequency is Drude's, unscreened. All electrons are taken to have one mean free path λ, which isn't calculated. Correlations that make electrons heavier are left out.", "These are the figures of the magnetic order that is given, and can change much with that order.", "Where Ce's 4f states lie at the Fermi level, their correlation can make the real velocity and plasma frequency far lower.", "The remaining notes are on the crystal's structure and ground state.", "r²SCAN leaves the 4f electron of trivalent Ce at the Fermi level, which can make an insulator a metal. A partly filled 4f shell has several states in r²SCAN, and a calculation can end in one that is up to 0.1 eV per atom above the lowest.", "Without a U, r²SCAN can turn an insulating sulfide or selenide with moments into a metal, as r²SCAN did GaV₄S₈ in our tests, though most such metals had no gap in HSE06 either.", "r²SCAN can give a metal moments that are too large, or that the real one lacks, and can choose the wrong order."], "caution": "Some of these results are doubtful; see the notes after them.", "structure": {"cell": {"a": 13.414, "b": 8.525, "c": 10.531, "beta": 101}, "sites": [["Ce", "4i", 0.2059, 0, 0.4551], ["Ce", "4i", 0.3166, 0, 0.9749], ["Ce", "8j", 0.0595, 0.246, 0.7047], ["Mn", "2a", 0, 0, 0], ["S", "2c", 0, 0, 0.5], ["S", "4i", 0.0552, 0, 0.2239], ["S", "4i", 0.2084, 0, 0.7183], ["S", "4i", 0.3018, 0, 0.2435], ["S", "4i", 0.4799, 0, 0.8286], ["S", "8j", 0.1269, 0.3029, 0.4672], ["S", "8j", 0.1316, 0.1896, 0.9692]], "relaxed_in": "r²SCAN", "starting_structure": "a guess, made by putting other elements into another crystal's structure, and relaxing or resizing it with learned potentials"}, "values": {"plasma_frequency_eV": 0.4, "rms_fermi_velocity_1e5_m_per_s": 0.52, "resistivity_times_mean_free_path_1e-16_ohm_m2": 195, "lowest_plasma_frequency_eV": 0.17, "highest_plasma_frequency_eV": 0.48, "resistivity_times_mean_free_path_along_best_axis_1e-16_ohm_m2": 126, "resistivity_times_mean_free_path_along_worst_axis_1e-16_ohm_m2": 853, "spin_polarisation_of_current_percent": 100}, "ground_state": {"method": "r²SCAN", "program": "dft", "energy_above_hull_meV_per_atom": 23, "magnetic_order": "ferromagnetic"}, "notes_on_the_results": {"notes": ["The plasma frequency is 0.48 eV at 3° from c, 0.46 along b and 0.17 at 3° from the normal to the bc plane, with a root mean square of 0.40.", "The resistivity times λ is 126 × 10⁻¹⁶ Ω m² along b, 160 along c and 853 normal to the bc plane, with a harmonic mean of 195.", "The mean plasma frequency is 0.40 eV for the majority spin and 0.00 eV for the minority spin, which add in squares. In these sums the two spins have 0.50 and 0.00 states per eV and atom. With one relaxation time, the current's spin polarisation is 100%, in favour of the majority spin.", "A plasma frequency under 0.2 eV may be mostly the k-mesh's noise."]}, "run_times": {"this_property": ["r²SCAN single point with band energies, 8 runs (26 atoms, 256 k-points, spin-polarised): from 54 s (bands at 43 k-points) to 4.5 min (bands at 160 k-points) on 16 vCPUs, summing to 15 min.", "BoltzTraP2, band interpolation and Boltzmann transport, 3 runs (26 atoms, 59 bands): from 5 s (43 irreducible k-points) to 7 s (299 irreducible k-points) on 4 vCPUs (AMD EPYC), summing to 18 s.", "Together these used 4.1 vCPU-hours."]}}